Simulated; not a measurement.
{"material": "F-43m SiGe(110) on R-3 CaSnO₃(10-14)", "family": "junctions of semiconductors and insulators", "design": {"substrate": "CaSnO3 R-3", "film": "SiGe", "fit": 1}, "method": "One abrupt interface between two stoichiometric slabs in vacuum, at 0 K, with the film strained to the substrate. Indices are on the axes of each space group's standard setting. Each crystal was relaxed beforehand in r²SCAN+rVV10 in VASP. The learned potential PET-MAD ranked its faces and endings, and with D3 chose the arrangement, and but for magnetic metals and some other magnets set the film's thinning and inner displacements and each slab's far face, which DFT holds as they are. r²SCAN+rVV10 in our DFT code (PAW, 480 eV, dipole correction) relaxed up to 6 Å on each side of the interface, and the same atoms of each slab alone, for up to three pairs of endings. The values are those of the pair with the highest work of separation less the cost of its two cuts, which is the potential's less what the bare slabs gain in DFT. Band edges are those of the unstrained bulk crystals in HSE06, plus any spin–orbit shift from r²SCAN in VASP, lined up by the atoms' potentials in each slab's middle, and followed to the interface along any field there.", "check_against_measurements": {"summary": "The valence offsets were compared with published measurements on 103 pairs, whatever face was measured, and the conduction offsets on 40, many of them derived from measured gaps. They were 0.91 and 0.93 eV off (root mean square). Half of the valence offsets were within 0.38 eV, but 19 missed by over 1 eV, and the worst by 3.9 eV. Sorted afterwards, those with a face that is said to be made neutral by a partly filled plane, or with a warning of a field, did no better than predicting no change, and those with a gap of over 6 eV were about 1.2 eV off. The work and the dipole are unchecked. About a fifth of the library was added after this comparison: most of its magnets, ordered alloys and semimetals, every crystal of over 24 atoms, and those with Pr, Nd or a noble gas.", "properties": {"valence offset": {"bar": "missed, with a mean error in a change of 0.92 eV, against a bar of 0.35 and 1.76 for predicting no change", "least_change_taken_as_resolved": "0.95 eV"}, "conduction offset": {"bar": "missed, with a mean error in a change of 0.70 eV, against a bar of 0.35 and 1.42 for predicting no change", "least_change_taken_as_resolved": "0.95 eV"}}}, "known_limit": "Our DFT code often warns that a k-mesh, which is shifted off Γ, lacks the crystal's symmetry. For 107 bulk crystals with that warning, the HSE06 gaps were within 0.1 eV of VASP's. Its effect on the slabs is untested.", "warnings": ["Nothing tests how far the two crystals would react in time, or whether this interface could be grown. Other faces, endings or oxygen contents can give very different values."], "caution": "Some of these results are doubtful; see the notes after them.", "substrate": {"formula": "CaSnO3", "space_group": "R-3", "lattice_lengths_A": [5.504, 5.504, 15.254], "face": "(10-14)", "cells_in_the_ending": 1, "outer_planes_before_relaxing": "O, SnO₂ at 0.8 Å, Ca at 1.1 Å, CaSn at 1.5 Å", "on_the_relaxed_bare_face": "each element's outermost atom lies at a depth of 0.0 Å for O, 1.0 Å for Sn and 1.1 Å for Ca", "hse06_gap_eV": 4.8, "r2scan_rvv10_gap_without_spin_orbit_coupling_eV": 3.74, "spin_orbit_coupling_included": true, "bare_ionisation_energy_eV": 7.89, "bare_electron_affinity_eV": 3.09}, "film": {"formula": "SiGe", "space_group": "F-43m", "lattice_lengths_A": [5.53, 5.53, 5.53], "face": "(110)", "cells_in_the_ending": 1, "outer_planes_before_relaxing": "SiGe, SiGe at 2.0 Å", "on_the_relaxed_bare_face": "each element's outermost atom lies at a depth of 0.0 Å for Ge and 0.7 Å for Si", "note": "The lattice lengths are the unstrained crystal's, and the bare levels the strained film's.", "hse06_gap_eV": 1.01, "r2scan_rvv10_gap_without_spin_orbit_coupling_eV": 0.72, "spin_orbit_coupling_included": true, "bare_ionisation_energy_eV": 5.15, "bare_electron_affinity_eV": 4.15}, "fit": "2 cells of SiGe(110) on 1 of CaSnO₃(10-14), with [001] along [1-210], in 44.8 Å² and 122 atoms; the film is strained by +4.1% and −0.5% in the plane and −0.5% along its normal", "values": {"valence_offset_eV": 3.85, "conduction_offset_eV": 0.05, "work_of_separation_J_per_m2": 1.9, "shortest_distance_across_A": 1.64, "interface_dipole_eV": 1.11, "alignment": "between types I and II, as the two conduction edges are nearly level"}, "standard_errors": {}, "definitions": {"valence_offset_eV": "The film's valence edge less the substrate's.", "conduction_offset_eV": "The film's conduction edge less the substrate's.", "work_of_separation_J_per_m2": "The energy to part the interface into two relaxed slabs, with the film still strained.", "shortest_distance_across_A": "The shortest distance between an atom of the substrate and one of the film.", "interface_dipole_eV": "How far joining raises the film's levels against the substrate's, from where a common vacuum level puts them."}, "search": ["the learned potential PET-MAD, with D3's dispersion, relaxed 32 placings, and has a work of separation of 1.92 J/m² for this one", "CaSnO₃ ends, before relaxing and in one cell of its face, in O, SnO₂ at 0.8 Å, Ca at 1.1 Å, CaSn at 1.5 Å", "SiGe ends, before relaxing and in one cell of its face, in SiGe, SiGe at 2.0 Å", "the far face of SiGe, away from the interface, is capped with hydrogen, which the count of atoms includes"], "other_endings": [], "bonding": "shortest distance across 1.64 Å (Si–O, the film's atom first); contacts within 1.17 times their covalent radii and 0.7 Å of both atoms' shortest: Si–O 4.5 per nm² at 1.64–1.67 Å, Ge–Sn 2.2 per nm² at 2.78 Å, Ge–Ca 2.2 per nm² at 2.84 Å", "structure": {"cell_A": [[5.504, 0.0, 0.0], [0.0, 8.139, 0.0], [0.0, 0.0, 57.6]], "symbols": "O O O Sn Ca Ca Sn O O O O O O Sn Ca Ca Sn O O O O O O Sn Ca Ca Sn O O O O O O Sn Ca Ca Sn O O O O O O Sn Ca Ca Sn O O O O O O Sn Ca Ca Sn O O O O O O Sn Ca Ca Sn O O O Ge Si Ge Si Ge Si Ge Si Ge Si Ge Si Ge Si Ge Si Ge Si Ge Si Ge Si Ge Si H H Ge Si Ge Si Ge Si Ge Si Ge Si Ge Si Ge Si Ge Si Ge Si Ge Si Ge Si Ge Si H H", "substrate_atoms": 70, "positions_from_the_learned_potential_A": [[3.83, 0.21, 6.55], [5.06, 5.6, 7.17], [0.91, 1.28, 7.26], [5.43, 7.57, 7.52], [5.49, 3.33, 7.63], [2.92, 5.33, 7.93], [2.73, 0.9, 8.07], [1.75, 7.17, 8.4], [3.36, 2.91, 8.27], [4.33, 8.09, 9.17], [1.13, 4.16, 9.4], [2.09, 1.3, 10.07], [3.7, 5.09, 10.13], [2.74, 3.21, 10.34], [2.74, 7.13, 10.61], [0.01, 0.78, 10.87], [0.0, 4.69, 11.05], [4.54, 2.82, 11.26], [0.66, 6.6, 11.37], [1.63, 3.71, 12.01], [3.88, 7.91, 12.39], [4.84, 5.01, 13.05], [0.96, 0.67, 13.11], [0.0, 6.93, 13.34], [0.0, 2.7, 13.54], [2.75, 4.5, 13.84], [2.75, 0.27, 14.04], [1.79, 6.53, 14.27], [3.42, 2.19, 14.33], [4.38, 7.43, 14.99], [1.12, 3.49, 15.37], [2.09, 0.59, 16.03], [3.71, 4.39, 16.09], [2.75, 2.51, 16.32], [2.75, 6.43, 16.52], [0.0, 0.08, 16.82], [5.5, 3.99, 17.02], [4.54, 2.11, 17.25], [0.67, 5.91, 17.31], [1.63, 3.01, 17.97], [3.88, 7.21, 18.35], [4.84, 4.31, 19.01], [0.96, 8.11, 19.07], [0.0, 6.23, 19.3], [0.0, 2.01, 19.49], [2.75, 3.8, 19.8], [2.75, 7.71, 19.99], [1.79, 5.83, 20.22], [3.42, 1.5, 20.28], [4.38, 6.73, 20.94], [1.12, 2.8, 21.33], [2.1, 8.04, 22.01], [3.69, 3.7, 22.04], [2.77, 1.83, 22.28], [2.71, 5.73, 22.47], [5.49, 7.57, 22.72], [0.0, 3.31, 22.92], [4.56, 1.43, 23.22], [0.54, 5.28, 23.16], [1.69, 2.37, 23.96], [3.73, 6.54, 24.43], [4.85, 3.59, 24.86], [0.76, 7.44, 25.0], [5.37, 5.53, 25.16], [0.12, 1.42, 25.44], [2.88, 3.28, 25.75], [2.48, 6.92, 26.02], [1.63, 5.1, 25.92], [4.03, 1.45, 26.91], [4.23, 5.37, 26.93], [5.03, 5.31, 49.79], [0.83, 7.35, 49.8], [2.25, 3.27, 47.88], [3.59, 5.31, 47.88], [5.0, 5.3, 45.94], [0.84, 3.27, 45.94], [2.25, 3.27, 43.99], [3.6, 5.3, 43.99], [5.0, 5.3, 42.05], [0.84, 3.27, 42.05], [2.25, 3.27, 40.1], [3.6, 5.3, 40.1], [5.0, 5.3, 38.16], [0.84, 3.27, 38.16], [2.25, 3.27, 36.21], [3.6, 5.3, 36.21], [5.0, 5.3, 34.27], [0.84, 3.27, 34.27], [2.29, 3.27, 32.37], [3.6, 5.32, 32.31], [5.03, 5.26, 30.38], [0.87, 3.28, 30.47], [2.0, 3.24, 28.44], [3.58, 5.16, 28.46], [4.15, 5.31, 51.05], [1.69, 7.35, 51.02], [5.03, 1.24, 49.79], [0.83, 3.28, 49.8], [2.25, 7.34, 47.88], [3.59, 1.24, 47.88], [5.0, 1.23, 45.94], [0.84, 7.34, 45.94], [2.25, 7.34, 43.99], [3.6, 1.23, 43.99], [5.0, 1.23, 42.05], [0.84, 7.33, 42.05], [2.25, 7.34, 40.1], [3.6, 1.23, 40.1], [5.0, 1.23, 38.16], [0.84, 7.33, 38.16], [2.25, 7.34, 36.21], [3.6, 1.23, 36.21], [5.0, 1.23, 34.27], [0.84, 7.33, 34.27], [2.23, 7.34, 32.3], [3.61, 1.22, 32.3], [5.02, 1.28, 30.35], [0.79, 7.35, 30.34], [2.5, 7.35, 28.68], [3.52, 1.4, 28.46], [4.15, 1.24, 51.05], [1.69, 3.28, 51.02]], "relaxed_positions_A": [[3.83, 0.21, 6.55], [5.06, 5.6, 7.17], [0.91, 1.28, 7.26], [5.43, 7.57, 7.52], [5.49, 3.33, 7.63], [2.92, 5.33, 7.93], [2.73, 0.9, 8.07], [1.75, 7.17, 8.4], [3.36, 2.91, 8.27], [4.33, 8.09, 9.17], [1.13, 4.16, 9.4], [2.09, 1.3, 10.07], [3.7, 5.09, 10.13], [2.74, 3.21, 10.34], [2.74, 7.13, 10.61], [0.01, 0.78, 10.87], [0.0, 4.69, 11.05], [4.54, 2.82, 11.26], [0.66, 6.6, 11.37], [1.63, 3.71, 12.01], [3.88, 7.91, 12.39], [4.84, 5.01, 13.05], [0.96, 0.67, 13.11], [0.0, 6.93, 13.34], [0.0, 2.7, 13.54], [2.75, 4.5, 13.84], [2.75, 0.27, 14.04], [1.79, 6.53, 14.27], [3.42, 2.19, 14.33], [4.38, 7.43, 14.99], [1.12, 3.49, 15.37], [2.09, 0.59, 16.03], [3.71, 4.39, 16.09], [2.75, 2.51, 16.32], [2.75, 6.43, 16.52], [0.0, 0.08, 16.82], [5.5, 3.99, 17.02], [4.54, 2.11, 17.25], [0.67, 5.91, 17.31], [1.63, 3.01, 17.97], [3.88, 7.21, 18.35], [4.84, 4.31, 19.01], [0.96, 8.11, 19.07], [0.0, 6.23, 19.3], [0.0, 2.01, 19.49], [2.75, 3.8, 19.8], [2.75, 7.71, 19.99], [1.79, 5.83, 20.22], [3.42, 1.5, 20.28], [4.38, 6.73, 20.94], [1.12, 2.8, 21.33], [2.09, 8.05, 22.0], [3.7, 3.7, 22.01], [2.77, 1.83, 22.29], [2.71, 5.72, 22.48], [5.48, 7.56, 22.75], [0.01, 3.32, 22.92], [4.56, 1.44, 23.21], [0.56, 5.28, 23.16], [1.7, 2.39, 23.95], [3.74, 6.5, 24.39], [4.87, 3.61, 24.85], [0.73, 7.47, 25.0], [5.38, 5.54, 25.18], [0.12, 1.44, 25.47], [2.9, 3.32, 25.77], [2.51, 7.0, 25.99], [1.67, 5.16, 25.9], [4.05, 1.5, 26.94], [4.25, 5.36, 26.94], [5.0, 5.33, 49.81], [0.8, 7.37, 49.82], [2.23, 3.29, 47.91], [3.57, 5.33, 47.91], [4.98, 5.32, 45.96], [0.82, 3.29, 45.96], [2.23, 3.29, 44.02], [3.57, 5.32, 44.02], [4.98, 5.32, 42.07], [0.82, 3.29, 42.07], [2.23, 3.29, 40.13], [3.57, 5.32, 40.13], [4.98, 5.32, 38.18], [0.82, 3.29, 38.18], [2.23, 3.29, 36.24], [3.57, 5.32, 36.24], [4.98, 5.32, 34.3], [0.82, 3.29, 34.29], [2.26, 3.28, 32.39], [3.58, 5.33, 32.34], [4.99, 5.28, 30.4], [0.85, 3.29, 30.49], [1.94, 3.25, 28.44], [3.56, 5.17, 28.45], [4.13, 5.34, 51.08], [1.66, 7.37, 51.05], [5.0, 1.26, 49.81], [0.8, 3.3, 49.82], [2.23, 7.36, 47.91], [3.57, 1.26, 47.91], [4.98, 1.26, 45.96], [0.82, 7.36, 45.96], [2.23, 7.36, 44.02], [3.57, 1.25, 44.02], [4.98, 1.25, 42.07], [0.82, 7.36, 42.07], [2.23, 7.36, 40.13], [3.57, 1.25, 40.13], [4.98, 1.25, 38.18], [0.82, 7.36, 38.18], [2.23, 7.36, 36.24], [3.57, 1.25, 36.24], [4.98, 1.25, 34.3], [0.82, 7.36, 34.29], [2.23, 7.36, 32.33], [3.59, 1.24, 32.33], [5.0, 1.29, 30.37], [0.77, 7.35, 30.38], [2.51, 7.37, 28.74], [3.5, 1.43, 28.48], [4.13, 1.27, 51.08], [1.66, 3.3, 51.05]], "largest_force_eV_per_A": 0.047}, "notes_on_the_results": {"warnings": ["Alone, the slab of SiGe has states deep in its gap, as a face that isn't fully reconstructed does. Its bare levels, the dipole and the work may therefore be far from a real surface's, and so may the line-up where the crystals hardly bond."]}, "run_times": ["structure search with the learned potential PET-MAD and D3 (122 atoms): 215 s on 16 vCPUs (AMD EPYC).", "r²SCAN+rVV10 potentials and edges of a bulk crystal in our DFT code, 2 runs (2 to 10 atoms): 3 to 6 s each on 16 vCPUs (AMD EPYC).", "HSE06 band edges of a bulk crystal in our DFT code, 2 runs (2 to 10 atoms): 4 to 25 s each on 16 vCPUs (AMD EPYC, Intel Xeon).", "r²SCAN+rVV10 relaxation of a slab in our DFT code, 3 runs (52 to 122 atoms): 45 to 744 s each on 16 vCPUs (AMD EPYC, Intel Xeon).", "r²SCAN+rVV10 single point of a slab in our DFT code, 3 runs (52 to 122 atoms): 22 to 168 s each on 16 vCPUs (AMD EPYC)."]}